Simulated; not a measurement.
{"property": "how strain changes a point defect's energies", "host": "hexagonal La2O3", "formula": "La2O3", "defect": "Hf on a site of La paired with an interstitial O", "symbol": "Hf_La–O_i", "method": "Plane-wave PAW DFT, in a supercell of 120 sites with one k-point away from Γ, Gaussian smearing of 0.01 eV and no symmetry, at 0 K and without vibrations, dispersion or spin–orbit coupling. Each charge starts from its own lowest site, structure and spin, which a search of many sites, rebonded shapes and random moves had found in r²SCAN and HSE06, without strain and with an older build. HSE06 relaxed the atoms to 0.005 eV/Å without strain, and to 0.01 at each strain of the series. DD-r²SCAN, r²SCAN and HSEsol each moved the atoms again, without strain. Each method has its own lattice and elastic constants, and its cutoff's middle is 510 eV in HSE06, 570 eV in DD-r²SCAN, 570 eV in r²SCAN and 570 eV in HSEsol. DD-r²SCAN is a dielectric-dependent global hybrid on r²SCAN, whose 22.5% of exact exchange is the inverse of r²SCAN's optical permittivity. Each relaxed cell was searched for lower electronic states, with an open shell's net spin held. A strained one starts from the unstrained structure and magnetic order, so another form may come lower under strain. Dipoles come from the stress less the perfect supercell's, averaged over the defect's own symmetry. Charged formation energies have Kumagai and Oba's correction, with r²SCAN's static permittivity and its slope in the strain. Their dipoles take the band edge's own slope, in place of the program's estimated offset.", "known_error": "Against measurements, and as a share of their mean size, HSE06 missed the volumes of 12 dopants in Si, Ge, GaAs and diamond by 20% on average, the pressure shifts of 16 levels in Si, Ge, GaAs and InP by 19%, and the traceless dipoles of 6 defects in Si and diamond by 26%, with every clear sign right. Most of those levels' shifts are largely the band's own. No other host was checked, and so no oxide or nitride.", "definitions": "Strain and stress are positive in tension. The conventional cell's a lies along x and its b in the plane of x and y, and tensors are listed as xx, yy, zz, yz, xz and xy. The elastic dipole is minus the formation energy's slope in the strain, with the atoms' chemical potentials fixed. The relaxation volume is that energy's slope in the pressure, where 1 Å³ is 6.24 meV/GPa. It's the crystal's change of volume at a fixed number of sites. An atom's listed neighbours are only its nearest, and may leave out bonds that are over about a tenth longer. A charged defect's values depend on where its electrons go, and have the Fermi level tied to the valence band's top unless they name the conduction band. Where a strain splits either edge, dipoles and slopes take its mean, while the series takes the highest valence state and the lowest conduction one. In this host two valleys of the valence band's top are nearly level, so its slope is a blend of theirs. Under biaxial strain the crystal is a film on the named plane with a free face, and under uniaxial stress a bar along the named direction with free sides, both by linear elasticity. Slopes are for the printed orientation under each equivalent plane or direction. The series takes at each sign the one that lowers the energy most, as if the defect could turn. Each charge is oriented and turned by itself, so the difference of two charges' printed slopes needn't be a level's. The values hold only for the printed form and its copies under the host's symmetry. Any form on an unlike site or along an unlike bond wasn't strained, though it can lie close in energy and have slopes of the other sign.", "notes": ["By the search it can also take the charge -3, at which it wasn't strained.", "All the methods share a supercell and k-point that needn't have the host's symmetry. Where an unpaired electron has nearly equal orbitals to choose from, that can pick one or turn the dipole.", "DD-r²SCAN has no value for the charge +2, since an atom moved 0.36 Å from HSE06's structure."], "host_crystal": {"space_group": "P-3m1", "a_b_c_Å": {"HSE06": [3.919, 3.919, 6.139], "DD-r²SCAN": [3.923, 3.923, 6.111], "r²SCAN": [3.935, 3.935, 6.127], "HSEsol": [3.898, 3.898, 6.042]}, "volume_per_atom_Å3": {"HSE06": 16.33, "DD-r²SCAN": 16.29, "r²SCAN": 16.43, "HSEsol": 15.9}, "bulk_modulus_GPa": {"HSE06": 117, "DD-r²SCAN": 121, "r²SCAN": 116, "HSEsol": 123}, "elastic_constants_in_HSE06_GPa": {"C11": 215, "C12": 127, "C13": 83, "C14": 35, "C24": -35, "C33": 138, "C44": 63, "C56": 35, "C66": 44}, "band_gap_eV": {"HSE06": 5.28, "DD-r²SCAN": 6.05, "r²SCAN": 4.23, "HSEsol": 5.18}, "gap_under_pressure_meV_per_GPa": {"HSE06": 5.2, "DD-r²SCAN": 3.0, "r²SCAN": 1.8, "HSEsol": 0.9}, "dipole_to_add_per_unit_charge_for_the_conduction_band_in_HSE06_eV": [3.6, 3.6, -1.3, 0.0, 0.0, 0.0]}, "states": [{"charge": 2, "net_spin_μB": 1, "structure_in_HSE06": {"point_group_within_0.04_Å": "1", "in_words": "One Hf has 6 O at 2.05 to 2.26 Å, and lies 0.34 Å from a site of La, which in the perfect crystal has 7 neighbours at a mean 2.53 Å. One O lies between the sites, with 1 O at 1.43 Å, 1 Hf at 2.26 Å and 2 La at 2.46 to 2.53 Å. The host's other largest moves are O by 0.93 Å, O by 0.55 Å and O by 0.50 Å. The largest moments, in μB, are 0.69 on O and 0.23 on O.", "nearest_atoms_Å": ["O -0.73 0.60 -0.62", "Hf 0.73 -0.60 0.62", "O -1.79 0.17 -1.47", "O -0.84 -1.89 0.33", "O 0.65 1.39 1.21", "O 2.32 -1.86 1.05", "O 0.48 -0.79 2.69", "O 2.15 0.12 -0.84", "La -1.38 2.69 0.49", "La 0.54 1.44 -2.63", "O 0.56 -3.19 -1.22"]}, "Bader_charges_and_volumes_in_HSE06": "Hf +2.69 e and 10.8 Å³; O -0.77 e and 10.7 Å³; the perfect host's La +2.13 e and 18.6 Å³; the perfect host's O -1.42 e and 14.8 Å³", "elastic_dipole_eV": {"HSE06": [0.6, 4.5, 7.0, 2.3, 4.1, 2.2], "r²SCAN": [-1.5, 2.8, 7.4, 2.2, 4.2, 1.8], "HSEsol": [1.2, 5.6, 6.6, 2.2, 4.2, 1.9]}, "relaxation_volume_Å3": {"HSE06": 7.2, "r²SCAN": 6.8, "HSEsol": 7.1}, "relaxation_volume_with_the_Fermi_level_at_the_conduction_band_Å3": {"HSE06": 8.9, "r²SCAN": 7.4, "HSEsol": 7.4}, "slopes_of_the_formation_energy": {"meV_per_%_of_biaxial_strain": {"(0 0 1)": {"HSE06": 34, "r²SCAN": 81, "HSEsol": 16}}, "meV_per_%_of_strain_under_uniaxial_stress": {"[1 0 0]": {"HSE06": 59, "r²SCAN": 68, "HSEsol": 55}, "[1 1 0]": {"HSE06": -20, "r²SCAN": -8, "HSEsol": -22}, "[0 1 0]": {"HSE06": -22, "r²SCAN": -14, "HSEsol": -23}}}}, {"charge": 1, "net_spin_μB": 0, "structure_in_HSE06": {"point_group_within_0.1_Å": "1", "in_words": "One Hf has 6 O at 2.06 to 2.25 Å, and lies 0.40 Å from a site of La, which in the perfect crystal has 7 neighbours at a mean 2.53 Å. One O lies between the sites, with 1 O at 1.43 Å, 1 Hf at 2.25 Å and 2 La at 2.50 to 2.54 Å. The host's other largest moves are O by 0.57 Å, O by 0.55 Å and O by 0.43 Å.", "nearest_atoms_Å": ["O -0.70 0.57 -0.67", "Hf 0.70 -0.57 0.68", "O -1.78 0.12 -1.50", "O 0.64 1.42 1.19", "O 2.30 -1.84 1.02", "O 0.64 -0.69 2.76", "O -1.02 -1.71 0.87", "O 2.15 0.17 -0.83", "La -1.36 2.71 0.44", "La 0.56 1.45 -2.68"]}, "Bader_charges_and_volumes_in_HSE06": "Hf +2.69 e and 11.0 Å³; O -0.78 e and 10.9 Å³", "elastic_dipole_eV": {"HSE06": [-1.5, 1.2, 4.2, 4.5, 3.6, 1.1], "DD-r²SCAN": [-2.7, 0.3, 3.9, 4.6, 3.9, 1.0], "r²SCAN": [-2.8, 0.3, 4.4, 4.3, 3.7, 0.7], "HSEsol": [-1.6, 1.4, 4.0, 4.5, 3.8, 0.9]}, "relaxation_volume_Å3": {"HSE06": 3.4, "DD-r²SCAN": 2.7, "r²SCAN": 3.2, "HSEsol": 3.3}, "relaxation_volume_with_the_Fermi_level_at_the_conduction_band_Å3": {"HSE06": 4.3, "DD-r²SCAN": 3.2, "r²SCAN": 3.5, "HSEsol": 3.4}, "slopes_of_the_formation_energy": {"meV_per_%_of_biaxial_strain": {"(0 0 1)": {"HSE06": 54, "DD-r²SCAN": 73, "r²SCAN": 81, "HSEsol": 53}}, "meV_per_%_of_strain_under_uniaxial_stress": {"[1 0 0]": {"HSE06": 74, "DD-r²SCAN": 76, "r²SCAN": 76, "HSEsol": 68}, "[1 1 0]": {"HSE06": -11, "DD-r²SCAN": -3, "r²SCAN": 1, "HSEsol": -6}, "[0 1 0]": {"HSE06": -35, "DD-r²SCAN": -30, "r²SCAN": -30, "HSEsol": -31}}}}, {"charge": -1, "net_spin_μB": 0, "structure_in_HSE06": {"point_group_within_0.1_Å": "3m", "in_words": "One Hf has 4 O at 1.94 to 2.02 Å and 1 O at 2.21 Å, and lies 0.30 Å from a site of La, which in the perfect crystal has 7 neighbours at a mean 2.53 Å. One O lies between the sites, with 1 Hf at 1.94 Å and 3 La at 2.52 to 2.53 Å. The host's other largest moves are O by 0.54 Å, O by 0.53 Å, O by 0.53 Å and O by 0.36 Å.", "nearest_atoms_Å": ["Hf 0.00 0.00 0.97", "O 0.00 0.00 -0.97", "O -1.73 -1.00 1.27", "O 0.00 2.00 1.27", "O 1.73 -1.00 1.27", "O 0.00 0.00 3.18", "O 0.00 -0.01 -3.39", "La 0.00 2.13 -2.32", "La -1.85 -1.07 -2.32", "La 1.85 -1.07 -2.32", "O 2.42 1.40 -0.81", "O -2.42 1.40 -0.81", "O 0.00 -2.79 -0.80"]}, "Bader_charges_and_volumes_in_HSE06": "Hf +2.65 e and 11.0 Å³; O -1.36 e and 12.3 Å³", "elastic_dipole_eV": {"HSE06": [1.6, 1.6, 8.0, 0.0, 0.0, 0.0], "DD-r²SCAN": [0.9, 0.9, 7.6, 0.0, 0.0, 0.0], "r²SCAN": [1.4, 1.4, 7.0, 0.0, 0.0, 0.0], "HSEsol": [0.1, 0.1, 8.5, 0.0, 0.0, 0.0]}, "relaxation_volume_Å3": {"HSE06": 7.6, "DD-r²SCAN": 6.9, "r²SCAN": 6.8, "HSEsol": 7.1}, "relaxation_volume_with_the_Fermi_level_at_the_conduction_band_Å3": {"HSE06": 6.8, "DD-r²SCAN": 6.4, "r²SCAN": 6.5, "HSEsol": 7.0}, "slopes_of_the_formation_energy": {"meV_per_%_of_biaxial_strain": {"(0 0 1)": {"HSE06": 65, "DD-r²SCAN": 79, "r²SCAN": 61, "HSEsol": 105}}, "meV_per_%_of_strain_under_uniaxial_stress": {"[1 0 0], [1 1 0], [0 1 0]": {"HSE06": 11, "DD-r²SCAN": 15, "r²SCAN": 12, "HSEsol": 21}}}}], "levels": [{"transition": "(+2/+1)", "notes": ["In r²SCAN it lies outside the gap."], "above_the_valence_band_eV": {"HSE06": 0.52, "r²SCAN": -0.09, "HSEsol": 0.43}, "growth_of_its_distance_from_the_valence_band_meV_per_GPa": {"HSE06": -24, "r²SCAN": -23, "HSEsol": -24}, "growth_of_its_distance_from_the_conduction_band_meV_per_GPa": {"HSE06": 29, "r²SCAN": 24, "HSEsol": 25}}, {"transition": "(+1/-1)", "above_the_valence_band_eV": {"HSE06": 1.9, "DD-r²SCAN": 2.28, "r²SCAN": 1.09, "HSEsol": 1.96}, "growth_of_its_distance_from_the_valence_band_meV_per_GPa": {"HSE06": 13, "DD-r²SCAN": 13, "r²SCAN": 11, "HSEsol": 12}, "growth_of_its_distance_from_the_conduction_band_meV_per_GPa": {"HSE06": -8, "DD-r²SCAN": -10, "r²SCAN": -9, "HSEsol": -11}}], "agreement_of_the_methods": "Each of the defect's volumes and slopes has 3 to 4 methods. Of the 20 that aren't close to zero, they differ on the sign of 1 (the uniaxial slope for the charge +1 on [1 1 0]), and their range is a median 21% of the largest size. They agree on the order of the charges' volumes.", "series_in_HSE06": {"hydrostatic_pressure": {"volume_change_%": [-1.5, 0.0, 1.5], "pressure_GPa": [1.81, 0.0, -1.7], "band_gap_eV": [5.284, 5.28, 5.272], "charge_+2": {"change_in_formation_energy_meV": [83, 0, -84], "the_same_at_the_conduction_band_meV": [91, 0, -99], "mean_distance_from_Hf_to_its_6_nearest_O_Å": [2.113, 2.119, 2.124], "mean_distance_from_O_to_its_1_nearest_O_Å": [1.423, 1.426, 1.43]}, "charge_+1": {"change_in_formation_energy_meV": [38, 0, -42], "the_same_at_the_conduction_band_meV": [42, 0, -49], "mean_distance_from_Hf_to_its_6_nearest_O_Å": [2.122, 2.127, 2.131], "mean_distance_from_O_to_its_1_nearest_O_Å": [1.427, 1.431, 1.435]}, "charge_-1": {"change_in_formation_energy_meV": [81, 0, -80], "mean_distance_from_Hf_to_its_4_nearest_O_Å": [1.999, 2.003, 2.006], "mean_distance_from_O_to_its_1_nearest_Hf_Å": [1.935, 1.942, 1.948]}, "(+2/+1)_above_the_valence_band_eV": [0.475, 0.52, 0.562], "(+1/-1)_above_the_valence_band_eV": [1.92, 1.898, 1.879]}, "biaxial_strain_on_(0 0 1)": {"strain_%": [-2.0, -1.0, 0.0, 1.0, 2.0], "stress_GPa": [-5.24, -2.52, 0.0, 2.3, 4.39], "volume_change_per_unit_strain": 0.79, "band_gap_eV": [5.377, 5.353, 5.28, 5.163, 5.05], "rise_of_the_valence_top_beyond_its_mean_slope_meV": [62, 15, 0, 29, 56], "charge_+2": {"change_in_formation_energy_meV": [18, -13, 0, 79, 128], "the_same_at_the_conduction_band_meV": [213, 134, 0, -154, -332], "mean_distance_from_Hf_to_its_6_nearest_O_Å": [2.11, 2.114, 2.119, 2.122, 2.125], "mean_distance_from_O_to_its_1_nearest_O_Å": [1.422, 1.424, 1.426, 1.429, 1.431]}, "charge_+1": {"change_in_formation_energy_meV": [-82, -49, 0, 73, 113], "the_same_at_the_conduction_band_meV": [15, 24, 0, -44, -117], "mean_distance_from_Hf_to_its_6_nearest_O_Å": [2.12, 2.124, 2.127, 2.13, 2.132], "mean_distance_from_O_to_its_1_nearest_O_Å": [1.427, 1.429, 1.431, 1.433, 1.434]}, "charge_-1": {"change_in_formation_energy_meV": [-212, -86, 0, 31, 52], "mean_distance_from_Hf_to_its_4_nearest_O_Å": [1.991, 1.997, 2.003, 2.007, 2.011], "mean_distance_from_O_to_its_1_nearest_Hf_Å": [1.945, 1.944, 1.942, 1.94, 1.937]}, "(+2/+1)_above_the_valence_band_eV": [0.42, 0.484, 0.52, 0.514, 0.505], "(+1/-1)_above_the_valence_band_eV": [1.833, 1.88, 1.898, 1.877, 1.868]}, "uniaxial_stress_along_[1 0 0]_unless_another_is_named": {"strain_%": [-1.0, 0.0, 1.0], "stress_GPa": [-0.83, 0.0, 0.81], "volume_change_per_unit_strain": 0.13, "band_gap_eV": [5.257, 5.28, 5.249], "rise_of_the_valence_top_beyond_its_mean_slope_meV": [35, 0, 14], "charge_+2": {"direction": ["[1 0 0]", null, "[0 1 0]"], "change_in_formation_energy_meV": [12, 0, 6], "the_same_at_the_conduction_band_meV": [-33, 0, -56], "mean_distance_from_Hf_to_its_6_nearest_O_Å": [2.117, 2.119, 2.12], "mean_distance_from_O_to_its_1_nearest_O_Å": [1.426, 1.426, 1.428]}, "charge_+1": {"direction": ["[1 0 0]", null, "[0 1 0]"], "change_in_formation_energy_meV": [-41, 0, -24], "the_same_at_the_conduction_band_meV": [-64, 0, -55], "mean_distance_from_Hf_to_its_6_nearest_O_Å": [2.124, 2.127, 2.128], "mean_distance_from_O_to_its_1_nearest_O_Å": [1.43, 1.431, 1.433]}, "charge_-1": {"change_in_formation_energy_meV": [-53, 0, -7], "mean_distance_from_Hf_to_its_4_nearest_O_Å": [2.002, 2.003, 2.004], "mean_distance_from_O_to_its_1_nearest_Hf_Å": [1.942, 1.942, 1.941]}, "(+2/+1)_above_the_valence_band_eV": [0.467, 0.52, 0.49], "(+1/-1)_above_the_valence_band_eV": [1.892, 1.898, 1.907]}}, "run_times": ["HSE06 relaxation and search for lower states of the perfect supercell, in the DFT code (120 atoms): 48 s on one H200.", "HSE06 relaxation and search for lower states, in the DFT code, 3 runs (121 atoms): 33 to 43 s each on one H100.", "HSE06 relaxations and searches for lower states under strain of the perfect supercell, in the DFT code, 4 runs (120 atoms): 47 to 87 s each on one H200.", "HSE06 relaxations and searches for lower states under strain, in the DFT code, 3 runs (121 atoms): 204 to 288 s each on one H100.", "DD-r²SCAN relaxation and search for lower states of the perfect supercell, in the DFT code (120 atoms): 39 s on one H200.", "DD-r²SCAN relaxation and search for lower states, in the DFT code, 3 runs (121 atoms): 42 to 71 s each on one H100.", "r²SCAN relaxation and search for lower states of the perfect supercell, in the DFT code (120 atoms): 177 s on 8 vCPUs (AMD EPYC).", "r²SCAN relaxation and search for lower states, in the DFT code, 3 runs (121 atoms): 428 to 511 s each on 8 vCPUs (AMD EPYC 9755, AMD EPYC 9845).", "HSEsol relaxation and search for lower states of the perfect supercell, in the DFT code (120 atoms): 39 s on one H200.", "HSEsol relaxation and search for lower states, in the DFT code, 3 runs (121 atoms): 45 to 56 s each on one H100."]}